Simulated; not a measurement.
{"material": "R-3 CaSnF₆(01-12) on P2₁/c Ba₂TiO₄(001)", "family": "junctions of semiconductors and insulators", "design": {"substrate": "Ba2TiO4", "film": "CaSnF6", "fit": 1}, "method": "One abrupt interface between two stoichiometric slabs in vacuum, at 0 K, with the film strained to the substrate. Indices are on the axes of each space group's standard setting. Each crystal was relaxed beforehand in r²SCAN+rVV10 in VASP. The learned potential PET-MAD ranked its faces and endings, and with D3 chose the arrangement, and but for magnetic metals and some other magnets set the film's thinning and inner displacements and each slab's far face, which DFT holds as they are. r²SCAN+rVV10 in our DFT code (PAW, 480 eV, dipole correction) relaxed up to 6 Å on each side of the interface, and the same atoms of each slab alone, for up to three pairs of endings. The values are those of the pair with the highest work of separation less the cost of its two cuts, which is the potential's less what the bare slabs gain in DFT. Band edges are those of the unstrained bulk crystals in HSE06, plus any spin–orbit shift from r²SCAN in VASP, lined up by the atoms' potentials in each slab's middle, and followed to the interface along any field there.", "check_against_measurements": {"summary": "The valence offsets were compared with published measurements on 103 pairs, whatever face was measured, and the conduction offsets on 40, many of them derived from measured gaps. They were 0.91 and 0.93 eV off (root mean square). Half of the valence offsets were within 0.38 eV, but 19 missed by over 1 eV, and the worst by 3.9 eV. Sorted afterwards, those with a face that is said to be made neutral by a partly filled plane, or with a warning of a field, did no better than predicting no change, and those with a gap of over 6 eV were about 1.2 eV off. The work and the dipole are unchecked. About a fifth of the library was added after this comparison: most of its magnets, ordered alloys and semimetals, every crystal of over 24 atoms, and those with Pr, Nd or a noble gas.", "properties": {"valence offset": {"bar": "missed, with a mean error in a change of 0.92 eV, against a bar of 0.35 and 1.76 for predicting no change", "least_change_taken_as_resolved": "0.95 eV"}, "conduction offset": {"bar": "missed, with a mean error in a change of 0.70 eV, against a bar of 0.35 and 1.42 for predicting no change", "least_change_taken_as_resolved": "0.95 eV"}}}, "known_limit": "Our DFT code often warns that a k-mesh, which is shifted off Γ, lacks the crystal's symmetry. For 107 bulk crystals with that warning, the HSE06 gaps were within 0.1 eV of VASP's. Its effect on the slabs is untested.", "warnings": ["Only those faces of Ba₂TiO₄ that have small cells were tried, so it may have one of lower energy.", "Nothing tests how far the two crystals would react in time, or whether this interface could be grown. Other faces, endings or oxygen contents can give very different values."], "caution": "Some of these results are doubtful; see the notes after them.", "substrate": {"formula": "Ba2TiO4", "space_group": "P2_1/c", "lattice_lengths_A": [6.095, 7.654, 11.82], "face": "(001)", "cells_in_the_ending": 1, "outer_planes_before_relaxing": "BaO, O at 0.6 Å, BaTiO₂ at 1.3 Å, BaTiO₂ at 2.9 Å", "on_the_relaxed_bare_face": "each element's outermost atom lies at a depth of 0.0 Å for Ba, 0.4 Å for O and 1.1 Å for Ti", "hse06_gap_eV": 5.76, "r2scan_rvv10_gap_without_spin_orbit_coupling_eV": 4.77, "spin_orbit_coupling_included": true, "bare_ionisation_energy_eV": 5.33, "bare_electron_affinity_eV": -0.44}, "film": {"formula": "CaSnF6", "space_group": "R-3", "lattice_lengths_A": [5.176, 5.176, 15.222], "face": "(01-12)", "cells_in_the_ending": 1, "outer_planes_before_relaxing": "F, F₂ at 1.2 Å, CaSn at 1.8 Å, F₂ at 2.4 Å (the cut goes through a plane of F₂, and leaves it partly filled, with F)", "on_the_relaxed_bare_face": "each element's outermost atom lies at a depth of 0.0 Å for F, 1.7 Å for Sn and 1.8 Å for Ca", "note": "The lattice lengths are the unstrained crystal's, and the bare levels the strained film's.", "hse06_gap_eV": 7.97, "r2scan_rvv10_gap_without_spin_orbit_coupling_eV": 6.47, "spin_orbit_coupling_included": true, "bare_ionisation_energy_eV": 11.7, "bare_electron_affinity_eV": 3.73}, "fit": "3 cells of CaSnF₆(01-12) on 2 of Ba₂TiO₄(001), with [01-1-1] along [100], in 93.3 Å² and 232 atoms; the film is strained by +3.5% and −1.4% in the plane and +0.1% along its normal", "values": {"valence_offset_eV": -4.61, "conduction_offset_eV": -2.4, "work_of_separation_J_per_m2": 0.59, "shortest_distance_across_A": 2.21, "interface_dipole_eV": 1.76, "alignment": "staggered (type II), with the lower conduction edge in CaSnF₆ and the higher valence edge in Ba₂TiO₄"}, "standard_errors": {}, "definitions": {"valence_offset_eV": "The film's valence edge less the substrate's.", "conduction_offset_eV": "The film's conduction edge less the substrate's.", "work_of_separation_J_per_m2": "The energy to part the interface into two relaxed slabs, with the film still strained.", "shortest_distance_across_A": "The shortest distance between an atom of the substrate and one of the film.", "interface_dipole_eV": "How far joining raises the film's levels against the substrate's, from where a common vacuum level puts them."}, "search": ["the learned potential PET-MAD, with D3's dispersion, relaxed 32 placings, and has a work of separation of 0.77 J/m² for this one", "Ba₂TiO₄ ends, before relaxing and in one cell of its face, in BaO, O at 0.6 Å, BaTiO₂ at 1.3 Å, BaTiO₂ at 2.9 Å", "CaSnF₆ ends, before relaxing and in one cell of its face, in F, F₂ at 1.2 Å, CaSn at 1.8 Å, F₂ at 2.4 Å (the cut goes through a plane of F₂, and leaves it partly filled, with F)"], "other_endings": [], "bonding": "shortest distance across 2.21 Å (Ca–O, the film's atom first); contacts within 1.17 times their covalent radii and 0.7 Å of both atoms' shortest: Ca–O 2.1 per nm² at 2.21–2.24 Å, F–Ba 8.6 per nm² at 2.64–3.17 Å", "structure": {"cell_A": [[6.096, 0.0, 0.0], [0.0, 15.307, 0.0], [0.0, 0.0, 53.76]], "symbols": "Ba O O Ti Ba O O O O Ba Ti O O Ba Ba O O Ti Ba O O O O Ba Ti O O Ba Ba O O Ti Ba O O O O Ba Ti O O Ba Ba O O Ti Ba O O O O Ba Ti O O Ba Ba O O Ti Ba O O O O Ba Ti O O Ba Ba O O Ti Ba O O O O Ba Ti O O Ba Ba O O Ti Ba O O O O Ba Ti O O Ba Ba O O Ti Ba O O O O Ba Ti O O Ba F F F Ca Sn F F F F F F Ca Sn F F F F F F Ca Sn F F F F F F Ca Sn F F F F F F Ca Sn F F F F F F Ca Sn F F F F F F Ca Sn F F F F F F Ca Sn F F F F F F Ca Sn F F F F F F Ca Sn F F F F F F Ca Sn F F F F F F Ca Sn F F F F F F Ca Sn F F F F F F Ca Sn F F F F F F Ca Sn F F F", "substrate_atoms": 112, "positions_from_the_learned_potential_A": [[0.07, 3.53, 6.91], [4.51, 1.7, 7.32], [1.51, 1.34, 7.43], [2.96, 2.2, 8.05], [2.85, 6.55, 8.12], [5.45, 5.92, 8.0], [2.6, 4.0, 7.93], [0.0, 3.62, 9.59], [3.13, 1.5, 9.75], [5.88, 1.07, 9.59], [5.78, 5.39, 9.68], [1.18, 6.27, 10.25], [4.34, 5.86, 10.71], [2.5, 3.82, 10.98], [2.73, 0.0, 12.05], [0.94, 2.03, 12.17], [4.09, 2.49, 12.68], [5.62, 1.69, 13.26], [5.46, 5.03, 13.34], [2.04, 5.21, 13.36], [5.35, 7.57, 13.42], [2.63, 0.08, 14.84], [5.93, 2.44, 14.9], [2.52, 2.62, 14.92], [2.35, 5.97, 15.0], [3.88, 5.17, 15.58], [0.94, 5.62, 16.09], [5.24, 7.65, 16.21], [5.47, 3.82, 17.29], [3.67, 1.79, 17.41], [0.73, 1.34, 17.91], [2.26, 2.14, 18.5], [2.1, 6.45, 18.58], [4.78, 6.27, 18.6], [1.98, 3.91, 18.66], [5.36, 3.74, 20.08], [2.57, 1.38, 20.14], [5.25, 1.21, 20.16], [5.08, 5.51, 20.23], [0.52, 6.31, 20.82], [3.67, 5.86, 21.33], [1.88, 3.83, 21.45], [2.1, 0.02, 22.59], [0.28, 2.04, 22.47], [3.47, 2.57, 23.12], [5.01, 1.72, 23.63], [4.92, 5.05, 23.81], [1.53, 5.24, 24.11], [4.66, 7.64, 23.84], [2.08, 0.31, 25.21], [5.43, 2.39, 25.25], [1.9, 2.85, 25.47], [1.99, 6.13, 25.68], [3.7, 5.62, 25.92], [0.86, 5.55, 27.01], [5.29, 7.6, 26.54], [0.07, 11.18, 6.91], [4.51, 9.35, 7.32], [1.51, 8.99, 7.43], [2.96, 9.85, 8.05], [2.85, 14.2, 8.12], [5.45, 13.57, 8.0], [2.6, 11.65, 7.93], [0.0, 11.27, 9.59], [3.13, 9.15, 9.75], [5.88, 8.72, 9.59], [5.78, 13.05, 9.68], [1.18, 13.93, 10.25], [4.34, 13.51, 10.71], [2.5, 11.48, 10.98], [2.73, 7.66, 12.05], [0.94, 9.69, 12.17], [4.09, 10.14, 12.68], [5.62, 9.34, 13.26], [5.46, 12.69, 13.34], [2.04, 12.86, 13.36], [5.35, 15.22, 13.42], [2.63, 7.74, 14.84], [5.93, 10.1, 14.9], [2.52, 10.28, 14.92], [2.35, 13.62, 15.0], [3.88, 12.82, 15.58], [0.94, 13.28, 16.09], [5.24, 15.3, 16.21], [5.47, 11.48, 17.29], [3.67, 9.45, 17.41], [0.73, 8.99, 17.91], [2.26, 9.79, 18.5], [2.1, 14.1, 18.58], [4.78, 13.92, 18.6], [1.98, 11.56, 18.66], [5.36, 11.4, 20.08], [2.57, 9.04, 20.14], [5.25, 8.86, 20.16], [5.08, 13.17, 20.23], [0.52, 13.97, 20.82], [3.67, 13.51, 21.33], [1.88, 11.48, 21.45], [2.09, 7.66, 22.63], [0.23, 9.68, 22.46], [3.44, 10.25, 23.25], [5.02, 9.39, 23.7], [4.83, 12.7, 23.85], [1.25, 12.95, 24.22], [4.73, 15.26, 23.76], [1.63, 7.87, 25.26], [5.49, 10.05, 25.3], [2.03, 10.45, 25.58], [1.81, 13.91, 25.71], [3.43, 13.19, 25.96], [0.68, 13.98, 27.16], [4.73, 0.06, 26.5], [6.06, 2.96, 46.85], [4.14, 1.18, 45.7], [0.84, 0.54, 45.63], [2.75, 14.88, 45.02], [5.82, 2.12, 45.15], [4.64, 3.61, 44.54], [1.43, 2.96, 44.51], [5.57, 1.38, 43.32], [2.48, 0.36, 42.99], [0.51, 3.83, 41.79], [3.29, 3.11, 41.76], [5.25, 2.12, 41.2], [2.21, 14.87, 41.2], [1.14, 1.13, 40.63], [3.9, 0.41, 40.61], [1.89, 3.89, 39.41], [4.88, 2.89, 39.12], [2.87, 1.28, 37.93], [5.63, 0.55, 37.9], [1.51, 14.88, 37.33], [4.56, 2.12, 37.33], [3.49, 3.68, 36.77], [0.16, 2.96, 36.74], [4.24, 1.34, 35.54], [1.14, 0.34, 35.25], [5.22, 3.83, 34.06], [1.89, 3.11, 34.03], [3.87, 2.12, 33.46], [0.82, 14.87, 33.46], [5.84, 1.13, 32.9], [2.51, 0.4, 32.84], [0.57, 4.13, 31.56], [3.91, 2.69, 31.3], [2.04, 1.01, 29.95], [4.91, 0.68, 29.34], [0.73, 14.46, 29.37], [3.55, 2.18, 29.47], [2.32, 3.7, 29.22], [5.06, 3.3, 28.85], [3.09, 1.78, 27.6], [6.06, 8.06, 46.85], [4.14, 6.28, 45.7], [0.84, 5.64, 45.63], [2.75, 4.68, 45.02], [5.82, 7.22, 45.15], [4.64, 8.71, 44.54], [1.43, 8.06, 44.51], [5.57, 6.48, 43.32], [2.48, 5.46, 42.99], [0.51, 8.94, 41.79], [3.29, 8.22, 41.76], [5.25, 7.22, 41.2], [2.21, 4.67, 41.2], [1.14, 6.24, 40.63], [3.9, 5.51, 40.61], [1.89, 9.0, 39.41], [4.88, 7.99, 39.12], [2.87, 6.38, 37.93], [5.63, 5.66, 37.9], [1.51, 4.67, 37.33], [4.56, 7.22, 37.33], [3.49, 8.79, 36.77], [0.16, 8.06, 36.74], [4.24, 6.45, 35.54], [1.14, 5.44, 35.25], [5.22, 8.93, 34.06], [1.89, 8.21, 34.03], [3.87, 7.22, 33.46], [0.82, 4.67, 33.46], [5.84, 6.26, 32.94], [2.53, 5.51, 32.86], [0.53, 8.91, 31.71], [3.74, 8.12, 31.4], [1.82, 6.63, 29.94], [4.61, 6.4, 29.28], [0.46, 4.97, 29.22], [3.27, 7.87, 29.53], [1.95, 9.35, 29.52], [4.89, 8.97, 28.96], [2.86, 7.86, 27.62], [6.06, 13.17, 46.85], [4.14, 11.38, 45.7], [0.84, 10.75, 45.63], [2.75, 9.78, 45.02], [5.82, 12.32, 45.15], [4.64, 13.81, 44.54], [1.43, 13.16, 44.51], [5.57, 11.58, 43.32], [2.48, 10.57, 42.99], [0.51, 14.04, 41.79], [3.29, 13.32, 41.76], [5.25, 12.33, 41.2], [2.21, 9.77, 41.2], [1.14, 11.34, 40.63], [3.9, 10.61, 40.61], [1.89, 14.1, 39.41], [4.88, 13.1, 39.12], [2.87, 11.48, 37.93], [5.63, 10.76, 37.9], [1.51, 9.77, 37.33], [4.56, 12.32, 37.33], [3.49, 13.89, 36.77], [0.16, 13.16, 36.74], [4.24, 11.55, 35.54], [1.14, 10.55, 35.25], [5.22, 14.04, 34.06], [1.89, 13.31, 34.03], [3.87, 12.33, 33.46], [0.82, 9.77, 33.46], [5.85, 11.26, 32.64], [2.43, 10.68, 32.78], [0.55, 14.16, 31.63], [3.72, 13.25, 31.34], [1.53, 12.17, 30.13], [4.01, 10.74, 30.63], [0.1, 10.42, 30.19], [3.43, 12.32, 29.61], [2.99, 14.05, 28.83], [5.35, 12.5, 29.19], [3.05, 11.24, 28.04]], "relaxed_positions_A": [[0.07, 3.53, 6.91], [4.51, 1.7, 7.32], [1.51, 1.34, 7.43], [2.96, 2.2, 8.05], [2.85, 6.55, 8.12], [5.45, 5.92, 8.0], [2.6, 4.0, 7.93], [0.0, 3.62, 9.59], [3.13, 1.5, 9.75], [5.88, 1.07, 9.59], [5.78, 5.39, 9.68], [1.18, 6.27, 10.25], [4.34, 5.86, 10.71], [2.5, 3.82, 10.98], [2.73, 0.0, 12.05], [0.94, 2.03, 12.17], [4.09, 2.49, 12.68], [5.62, 1.69, 13.26], [5.46, 5.03, 13.34], [2.04, 5.21, 13.36], [5.35, 7.57, 13.42], [2.63, 0.08, 14.84], [5.93, 2.44, 14.9], [2.52, 2.62, 14.92], [2.35, 5.97, 15.0], [3.88, 5.17, 15.58], [0.94, 5.62, 16.09], [5.24, 7.65, 16.21], [5.47, 3.82, 17.29], [3.67, 1.79, 17.41], [0.73, 1.34, 17.91], [2.26, 2.14, 18.5], [2.1, 6.45, 18.58], [4.78, 6.27, 18.6], [1.98, 3.91, 18.66], [5.36, 3.74, 20.08], [2.57, 1.38, 20.14], [5.25, 1.21, 20.16], [5.08, 5.51, 20.23], [0.52, 6.31, 20.82], [3.67, 5.86, 21.33], [1.88, 3.83, 21.45], [2.1, 0.01, 22.55], [0.34, 2.06, 22.57], [3.49, 2.54, 23.14], [5.03, 1.7, 23.66], [4.91, 5.03, 23.72], [1.51, 5.2, 24.07], [4.71, 7.62, 23.82], [2.1, 0.23, 25.21], [5.41, 2.32, 25.31], [1.89, 2.8, 25.37], [1.99, 6.08, 25.63], [3.7, 5.58, 25.87], [0.86, 5.52, 26.98], [5.27, 7.55, 26.48], [0.07, 11.18, 6.91], [4.51, 9.35, 7.32], [1.51, 8.99, 7.43], [2.96, 9.85, 8.05], [2.85, 14.2, 8.12], [5.45, 13.57, 8.0], [2.6, 11.65, 7.93], [0.0, 11.27, 9.59], [3.13, 9.15, 9.75], [5.88, 8.72, 9.59], [5.78, 13.05, 9.68], [1.18, 13.93, 10.25], [4.34, 13.51, 10.71], [2.5, 11.48, 10.98], [2.73, 7.66, 12.05], [0.94, 9.69, 12.17], [4.09, 10.14, 12.68], [5.62, 9.34, 13.26], [5.46, 12.69, 13.34], [2.04, 12.86, 13.36], [5.35, 15.22, 13.42], [2.63, 7.74, 14.84], [5.93, 10.1, 14.9], [2.52, 10.28, 14.92], [2.35, 13.62, 15.0], [3.88, 12.82, 15.58], [0.94, 13.28, 16.09], [5.24, 15.3, 16.21], [5.47, 11.48, 17.29], [3.67, 9.45, 17.41], [0.73, 8.99, 17.91], [2.26, 9.79, 18.5], [2.1, 14.1, 18.58], [4.78, 13.92, 18.6], [1.98, 11.56, 18.66], [5.36, 11.4, 20.08], [2.57, 9.04, 20.14], [5.25, 8.86, 20.16], [5.08, 13.17, 20.23], [0.52, 13.97, 20.82], [3.67, 13.51, 21.33], [1.88, 11.48, 21.45], [2.08, 7.66, 22.58], [0.28, 9.71, 22.54], [3.46, 10.23, 23.25], [5.03, 9.38, 23.71], [4.8, 12.68, 23.79], [1.22, 12.88, 24.23], [4.76, 15.23, 23.78], [1.66, 7.82, 25.25], [5.46, 10.0, 25.36], [2.03, 10.42, 25.49], [1.78, 13.85, 25.71], [3.39, 13.11, 25.97], [0.66, 13.95, 27.19], [4.67, 0.01, 26.48], [6.04, 3.0, 46.85], [4.12, 1.22, 45.7], [0.82, 0.58, 45.63], [2.72, 14.92, 45.02], [5.8, 2.15, 45.15], [4.62, 3.64, 44.54], [1.41, 2.99, 44.51], [5.55, 1.42, 43.32], [2.46, 0.4, 42.99], [0.49, 3.87, 41.79], [3.26, 3.15, 41.76], [5.23, 2.16, 41.2], [2.18, 14.91, 41.2], [1.11, 1.17, 40.64], [3.88, 0.44, 40.61], [1.86, 3.93, 39.41], [4.86, 2.93, 39.13], [2.84, 1.32, 37.93], [5.61, 0.59, 37.9], [1.49, 14.92, 37.33], [4.54, 2.16, 37.33], [3.47, 3.72, 36.77], [0.14, 3.0, 36.74], [4.22, 1.38, 35.54], [1.12, 0.38, 35.26], [5.2, 3.87, 34.06], [1.87, 3.14, 34.03], [3.84, 2.16, 33.47], [0.8, 14.91, 33.47], [5.83, 1.18, 32.97], [2.51, 0.43, 32.91], [0.54, 4.16, 31.6], [3.91, 2.61, 31.31], [2.05, 0.99, 29.96], [4.91, 0.67, 29.32], [0.74, 14.47, 29.33], [3.56, 2.16, 29.45], [2.32, 3.68, 29.3], [5.07, 3.3, 28.89], [3.06, 1.78, 27.59], [6.04, 8.1, 46.85], [4.12, 6.32, 45.7], [0.82, 5.68, 45.63], [2.72, 4.71, 45.02], [5.8, 7.26, 45.15], [4.62, 8.75, 44.54], [1.41, 8.1, 44.51], [5.55, 6.52, 43.32], [2.46, 5.5, 42.99], [0.49, 8.97, 41.79], [3.26, 8.26, 41.76], [5.23, 7.26, 41.2], [2.18, 4.71, 41.2], [1.11, 6.27, 40.64], [3.88, 5.55, 40.61], [1.86, 9.04, 39.41], [4.86, 8.03, 39.13], [2.84, 6.42, 37.93], [5.61, 5.7, 37.9], [1.49, 4.71, 37.33], [4.54, 7.26, 37.33], [3.47, 8.82, 36.77], [0.14, 8.1, 36.74], [4.22, 6.48, 35.54], [1.12, 5.48, 35.26], [5.2, 8.97, 34.06], [1.87, 8.25, 34.03], [3.84, 7.26, 33.47], [0.8, 4.71, 33.47], [5.83, 6.32, 33.01], [2.52, 5.54, 32.92], [0.47, 9.01, 31.71], [3.77, 8.06, 31.4], [1.85, 6.58, 29.97], [4.63, 6.35, 29.28], [0.48, 4.96, 29.11], [3.3, 7.82, 29.52], [2.0, 9.31, 29.61], [4.91, 8.93, 28.96], [2.86, 7.85, 27.64], [6.04, 13.2, 46.85], [4.12, 11.42, 45.7], [0.82, 10.78, 45.63], [2.72, 9.82, 45.02], [5.8, 12.36, 45.15], [4.62, 13.85, 44.54], [1.41, 13.2, 44.51], [5.55, 11.62, 43.32], [2.46, 10.6, 42.99], [0.49, 14.08, 41.79], [3.26, 13.36, 41.76], [5.23, 12.36, 41.2], [2.18, 9.81, 41.2], [1.11, 11.38, 40.64], [3.88, 10.65, 40.61], [1.86, 14.14, 39.41], [4.86, 13.14, 39.13], [2.84, 11.52, 37.93], [5.61, 10.8, 37.9], [1.49, 9.81, 37.33], [4.54, 12.36, 37.33], [3.47, 13.93, 36.77], [0.14, 13.2, 36.74], [4.22, 11.59, 35.54], [1.12, 10.58, 35.26], [5.2, 14.07, 34.06], [1.87, 13.35, 34.03], [3.84, 12.36, 33.47], [0.8, 9.81, 33.47], [5.84, 11.36, 32.79], [2.44, 10.69, 32.84], [0.53, 14.22, 31.64], [3.72, 13.24, 31.37], [1.54, 12.18, 30.19], [4.09, 10.76, 30.68], [0.13, 10.42, 30.04], [3.44, 12.31, 29.64], [3.01, 14.04, 28.86], [5.36, 12.5, 29.2], [3.01, 11.2, 28.1]], "largest_force_eV_per_A": 0.035}, "notes_on_the_results": {"warnings": ["CaSnF₆'s bare levels, and so the dipole, are those of its partly filled plane, and may be far from a real surface's. So may the line-up, where the crystals hardly bond.", "The joined cell has rearranged, moving an atom of F in CaSnF₆ by 1.4 Å, and another search could end elsewhere."]}, "run_times": ["structure search with the learned potential PET-MAD and D3 (232 atoms): 620 s on 16 vCPUs (AMD EPYC).", "r²SCAN+rVV10 potentials and edges of a bulk crystal in our DFT code, 2 runs (8 to 28 atoms): 6 to 15 s each on 16 vCPUs (AMD EPYC).", "HSE06 band edges of a bulk crystal in our DFT code (28 atoms): 9 s on 60 vCPUs (AMD EPYC).", "HSE06 band edges of a bulk crystal in our DFT code (8 atoms): 7 s on 16 vCPUs (AMD EPYC).", "r²SCAN+rVV10 relaxation of a slab in our DFT code, 4 runs (112 to 232 atoms): 184 to 4,051 s each on 16 vCPUs (AMD EPYC, Intel Xeon).", "r²SCAN+rVV10 single point of a slab in our DFT code, 3 runs (112 to 232 atoms): 141 to 709 s each on 16 vCPUs (Intel Xeon)."]}